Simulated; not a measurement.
{"formula": "CaHfCl6", "space_group": "P-31c", "property": "orbital make-up of the electronic states", "method": {"name": "r²SCAN+rVV10, with Löwdin's projections of the states", "program": "our DFT code", "known_error": "In our tests on 61 crystals, our DFT code and VASP agreed within 0.05 eV on a centre and 1 point on a share nine times in ten, but another choice of orbitals often changes a share by 10 to 60% of itself, and typically moves a centre by 0.1 eV, or by 0.3 for an early metal's d and 0.7 for a metal's p."}, "notes": ["Our DFT code projects the states on free atoms' orbitals, made orthogonal by Löwdin's method, and our own script averages over energy, so counts and shares are approximate.", "A shell's centre is the mean energy of the middle 80% of its filled states, over all its element's atoms, and its marks are the means around their 10% and 90% points. Its count includes its share of the bonds, so a formally empty shell has one too.", "Energies are from the valence-band top, and states are counted down to −17 eV. A shell may have gaps between its marks, so its centre is a mean and needn't be a level. Weight in a distant band can pull a mark far out, and the centre too.", "The shares of the highest filled and the lowest empty state are means over any states that are degenerate with them. Those within 0.3 eV can differ, since a flatter band nearby can outweigh that state.", "The rest of the states lies in shells that aren't named, such as most elements' outer s, or in no orbital, as between the atoms. Most metals' empty p shells aren't projected on, so their neighbours' counts and shares take in part of that weight.", "The empty d shell of Ca is projected on for the shares, and not for the counts.", "The d shell of Ca is wide enough to take in part of the neighbours' states, so its weight in the filled states can be too high.", "These states are calculated without spin–orbit coupling, which would split Hf 5d.", "The remaining notes are on the crystal's structure and ground state.", "The gap of a halide in r²SCAN+rVV10 is typically 25 to 35% too narrow, by our tests."], "values": {"filled_shells": {"Hf 5d": {"electrons_per_atom": 2.4, "centre_eV": null, "lower_mark_eV": null, "upper_mark_eV": -1.6}, "Cl 3p": {"electrons_per_atom": 5.5, "centre_eV": -1.31, "lower_mark_eV": -2.6, "upper_mark_eV": -0.3}}, "shares_within_0.3_eV_of_the_valence_band_top_percent": {"Cl 3p": 98, "Ca 3d": 1, "the rest": 1}, "shares_within_0.3_eV_of_the_conduction_band_bottom_percent": {"Hf 5d": 74, "Cl 3p": 17, "Ca 3d": 3, "the rest": 6}, "shares_of_the_highest_filled_state_percent": {"Cl 3p": 99, "the rest": 1}, "shares_of_the_lowest_empty_state_percent": {"Hf 5d": 72, "Cl 3p": 16, "Ca 3d": 4, "the rest": 8}}, "structure": {"cell": {"a": 6.687, "c": 11.598}, "sites": [["Ca", "2a", 0, 0, 0.25], ["Hf", "2c", "1/3", "2/3", 0.25], ["Cl", "12i", 0.0377, 0.3633, 0.1272]], "relaxed_in": "r²SCAN+rVV10", "starting_structure": "a guess, made by putting other elements into another crystal's structure, and relaxing or resizing it with learned potentials"}, "ground_state": {"method": "r²SCAN+rVV10", "program": "our DFT code", "energy_above_hull_meV_per_atom": 0, "magnetic_order": "none"}, "notes_on_the_results": {"notes": ["Part of Hf 5d lies far down, among the s bands, which pull its lower mark down to −13.5 eV, and can pull its centre too, which comes out at −3.42 eV, so neither is given as a value."]}, "run_times": {"this_property": ["Our DFT code, r²SCAN+rVV10 single point with density of states, 2 runs (16 atoms, 75 k-points, 500-point k-mesh for the density of states): 18 to 24 s each on 16 vCPUs (AMD EPYC).", "Of these, the runs added for the analysis of the shells (methods run: r²SCAN+rVV10) used 6.4 vCPU-minutes.", "Of these, the runs added for the analysis of the band edges (methods run: r²SCAN+rVV10) used 4.8 vCPU-minutes.", "A calculation may also rest on runs that weren't added for it."]}}